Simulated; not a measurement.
{"material": "Fm-3m MgO(100) on P-4m2 InGaP₂(100) [zincblende (110)]", "family": "junctions of semiconductors and insulators", "design": {"substrate": "InGaP2", "film": "MgO", "fit": 1}, "method": "One abrupt interface between two stoichiometric slabs in vacuum, at 0 K, with the film strained to the substrate. Indices are on the axes of each space group's standard setting. Each crystal was relaxed beforehand in r²SCAN+rVV10 in VASP. The learned potential PET-MAD ranked its faces and endings, and with D3 chose the arrangement, and but for magnetic metals and some other magnets set the film's thinning and inner displacements and each slab's far face, which DFT holds as they are. r²SCAN+rVV10 in our DFT code (PAW, 480 eV, dipole correction) relaxed up to 6 Å on each side of the interface, and the same atoms of each slab alone, for up to three pairs of endings. The values are those of the pair with the highest work of separation less the cost of its two cuts, which is the potential's less what the bare slabs gain in DFT. Band edges are those of the unstrained bulk crystals in HSE06, plus any spin–orbit shift from r²SCAN in VASP, lined up by the atoms' potentials in each slab's middle, and followed to the interface along any field there.", "check_against_measurements": {"summary": "The valence offsets were compared with published measurements on 103 pairs, whatever face was measured, and the conduction offsets on 40, many of them derived from measured gaps. They were 0.91 and 0.93 eV off (root mean square). Half of the valence offsets were within 0.38 eV, but 19 missed by over 1 eV, and the worst by 3.9 eV. Sorted afterwards, those with a face that is said to be made neutral by a partly filled plane, or with a warning of a field, did no better than predicting no change, and those with a gap of over 6 eV were about 1.2 eV off. The work and the dipole are unchecked. About a fifth of the library was added after this comparison: most of its magnets, ordered alloys and semimetals, every crystal of over 24 atoms, and those with Pr, Nd or a noble gas.", "properties": {"valence offset": {"bar": "missed, with a mean error in a change of 0.92 eV, against a bar of 0.35 and 1.76 for predicting no change", "least_change_taken_as_resolved": "0.95 eV"}, "conduction offset": {"bar": "missed, with a mean error in a change of 0.70 eV, against a bar of 0.35 and 1.42 for predicting no change", "least_change_taken_as_resolved": "0.95 eV"}}}, "known_limit": "Our DFT code often warns that a k-mesh, which is shifted off Γ, lacks the crystal's symmetry. For 107 bulk crystals with that warning, the HSE06 gaps were within 0.1 eV of VASP's. Its effect on the slabs is untested.", "warnings": ["Under this face, InGaP₂'s ordered cell has planes with unlike shares of In and Ga, where a random alloy's are alike. So its bare levels and the values belong to this ordering and ending, and needn't be the alloy's.", "InGaP₂ is a small ordered cell, which stands for a crystal whose mixed atoms are usually disordered. Its gap and band edges may differ from a random one's by a few tenths of an eV.", "Nothing tests how far the two crystals would react in time, or whether this interface could be grown. Other faces, endings or oxygen contents can give very different values."], "substrate": {"formula": "InGaP2", "space_group": "P-4m2", "lattice_lengths_A": [3.985, 3.985, 5.709], "face": "(100)", "cells_in_the_ending": 1, "outer_planes_before_relaxing": "InP, GaP at 2.0 Å", "on_the_relaxed_bare_face": "each element's outermost atom lies at a depth of 0.0 Å for P, 0.6 Å for In and 2.1 Å for Ga", "hse06_gap_eV": 1.78, "r2scan_rvv10_gap_without_spin_orbit_coupling_eV": 1.39, "spin_orbit_coupling_included": true, "bare_ionisation_energy_eV": 5.42, "bare_electron_affinity_eV": 3.64}, "film": {"formula": "MgO", "space_group": "Fm-3m", "lattice_lengths_A": [4.185, 4.185, 4.185], "face": "(100)", "cells_in_the_ending": 1, "outer_planes_before_relaxing": "MgO, MgO at 2.1 Å", "on_the_relaxed_bare_face": "each element's outermost atom lies at a depth of 0.0 Å for O and 0.0 Å for Mg", "note": "The lattice lengths are the unstrained crystal's, and the bare levels the strained film's.", "hse06_gap_eV": 6.69, "r2scan_rvv10_gap_without_spin_orbit_coupling_eV": 5.78, "spin_orbit_coupling_included": false, "bare_ionisation_energy_eV": 6.25, "bare_electron_affinity_eV": -0.44}, "fit": "8 cells of MgO(100) on 3 of InGaP₂(100), with [011] along [001], in 68.2 Å² and 216 atoms; the film is strained by +1.0% and −3.5% in the plane and +0.9% along its normal", "values": {"valence_offset_eV": -1.96, "conduction_offset_eV": 2.96, "work_of_separation_J_per_m2": 0.42, "shortest_distance_across_A": 2.31, "interface_dipole_eV": -1.13, "alignment": "straddling (type I), with the lower conduction edge in InGaP₂ and the higher valence edge in InGaP₂"}, "standard_errors": {"work_of_separation_J_per_m2": 0.06, "valence_offset_eV": 0.54, "conduction_offset_eV": 0.54, "interface_dipole_eV": 0.37, "shortest_distance_across_A": 0.29}, "definitions": {"valence_offset_eV": "The film's valence edge less the substrate's.", "conduction_offset_eV": "The film's conduction edge less the substrate's.", "work_of_separation_J_per_m2": "The energy to part the interface into two relaxed slabs, with the film still strained.", "shortest_distance_across_A": "The shortest distance between an atom of the substrate and one of the film.", "interface_dipole_eV": "How far joining raises the film's levels against the substrate's, from where a common vacuum level puts them.", "standard_errors": "Rough allowances for tied endings, a field in a slab, charge in r²SCAN's bands or a semimetal's gap on the k-mesh. They aren't statistical, and leave out the method's own error."}, "search": ["the learned potential PET-MAD, with D3's dispersion, relaxed 32 placings of 2 pairs of endings, and has a work of separation of 0.55 J/m² for this one", "InGaP₂ ends, before relaxing and in one cell of its face, in InP, GaP at 2.0 Å", "MgO ends, before relaxing and in one cell of its face, in MgO, MgO at 2.1 Å", "InGaP₂'s indices are on its ordered cell's axes, and its (100) is the (110) face of its parent zincblende"], "other_endings": ["in the same DFT with InGaP₂ ending in GaP, InP at 2.0 Å, which ranks 0.12 J/m² behind: valence offset −0.88 eV, conduction offset +4.04 eV, dipole −0.39 eV and work of separation 0.31 J/m², with a bare ionisation energy of 5.76 eV for InGaP₂ and Mg–P nearest across (its joined cell's furthest atom, of Ga, moved 0.54 Å)", "another pair of endings ties with the first, in this ranking or in the potential's alone, so its values could have come first"], "bonding": "shortest distance across 2.31 Å (O–In, the film's atom first); contacts within 1.17 times their covalent radii and 0.7 Å of both atoms' shortest: O–In 1.5 per nm² at 2.31 Å, Mg–P 2.9 per nm² at 2.75–2.77 Å", "structure": {"cell_A": [[0.0, 5.709, 0.0], [-11.954, 0.0, 0.0], [0.0, 0.0, 56.0]], "symbols": "Ga P In P Ga P In P Ga P In P Ga P In P Ga P In P Ga P In P Ga P In P Ga P In P Ga P In P Ga P In P Ga P In P Ga P In P Ga P In P Ga P In P Ga P In P Ga P In P Ga P In P Ga P In P Mg O Mg O Mg O Mg O Mg O Mg O Mg O Mg O Mg O Mg O Mg O Mg O Mg O Mg O Mg O Mg O Mg O Mg O Mg O Mg O Mg O Mg O Mg O Mg O Mg O Mg O Mg O Mg O Mg O Mg O Mg O Mg O Mg O Mg O Mg O Mg O Mg O Mg O Mg O Mg O Mg O Mg O Mg O Mg O Mg O Mg O Mg O Mg O Mg O Mg O Mg O Mg O Mg O Mg O Mg O Mg O Mg O Mg O Mg O Mg O Mg O Mg O Mg O Mg O Mg O Mg O Mg O Mg O Mg O Mg O Mg O Mg O", "substrate_atoms": 72, "positions_from_the_learned_potential_A": [[-5.98, 2.5, 7.68], [-7.97, 1.45, 6.99], [-7.97, 0.02, 9.13], [-5.98, 4.18, 9.3], [-5.97, 2.84, 11.27], [-7.97, 1.52, 11.21], [-7.97, 0.0, 13.23], [-5.98, 4.16, 13.23], [-5.98, 2.85, 15.22], [-7.97, 1.55, 15.22], [-7.97, 0.0, 17.22], [-5.98, 4.16, 17.22], [-5.98, 2.85, 19.21], [-7.97, 1.55, 19.21], [-7.97, 0.0, 21.2], [-5.98, 4.16, 21.2], [-5.98, 2.85, 23.19], [-7.97, 1.55, 23.19], [-7.97, 5.7, 25.16], [-5.98, 4.15, 25.18], [-5.99, 2.86, 27.16], [-7.97, 1.55, 27.2], [-7.97, 5.41, 28.87], [-5.97, 4.0, 29.23], [-2.0, 2.5, 7.68], [-3.99, 1.45, 6.99], [-3.98, 0.02, 9.13], [-1.99, 4.18, 9.3], [-1.99, 2.84, 11.27], [-3.98, 1.52, 11.21], [-3.98, 0.0, 13.23], [-1.99, 4.16, 13.23], [-1.99, 2.85, 15.22], [-3.98, 1.55, 15.22], [-3.98, 0.0, 17.22], [-1.99, 4.16, 17.22], [-1.99, 2.85, 19.21], [-3.98, 1.55, 19.21], [-3.98, 0.0, 21.2], [-1.99, 4.16, 21.2], [-1.99, 2.85, 23.19], [-3.98, 1.55, 23.19], [-3.98, 5.71, 25.16], [-1.99, 4.15, 25.19], [-2.0, 2.89, 27.19], [-3.99, 1.58, 27.19], [-4.0, 5.41, 28.81], [-2.0, 4.02, 29.28], [-9.97, 2.5, 7.68], [-0.0, 1.45, 6.99], [-11.95, 0.02, 9.13], [-9.96, 4.18, 9.3], [-9.96, 2.84, 11.27], [-11.95, 1.52, 11.21], [0.0, 0.0, 13.23], [-9.96, 4.16, 13.23], [-9.96, 2.85, 15.22], [0.0, 1.55, 15.22], [0.0, 0.0, 17.22], [-9.96, 4.16, 17.22], [-9.96, 2.85, 19.21], [0.0, 1.55, 19.21], [0.0, 0.0, 21.2], [-9.96, 4.16, 21.2], [-9.96, 2.85, 23.19], [0.0, 1.55, 23.19], [-0.0, 0.0, 25.17], [-9.96, 4.15, 25.18], [-9.94, 2.87, 27.17], [-11.95, 1.58, 27.2], [-11.95, 5.41, 28.8], [-9.96, 4.01, 29.24], [-9.36, 3.88, 49.0], [-7.87, 5.3, 49.01], [-7.87, 5.3, 46.9], [-9.36, 3.88, 46.88], [-6.37, 1.02, 44.79], [-7.87, 5.3, 44.77], [-7.86, 5.3, 42.68], [-6.37, 3.88, 42.68], [-9.36, 3.88, 40.57], [-7.86, 5.3, 40.57], [-7.86, 5.3, 38.46], [-9.36, 1.02, 38.46], [-9.35, 3.88, 36.33], [-7.86, 5.3, 36.36], [-7.87, 5.3, 34.19], [-9.36, 3.88, 34.24], [-9.39, 3.86, 32.01], [-7.87, 5.32, 32.05], [-6.37, 3.88, 49.0], [-4.88, 5.3, 49.01], [-4.88, 5.3, 46.9], [-6.37, 3.88, 46.88], [-3.38, 1.02, 44.79], [-4.88, 5.3, 44.77], [-4.88, 5.3, 42.68], [-3.38, 3.88, 42.68], [-6.37, 3.88, 40.57], [-4.88, 5.3, 40.57], [-4.88, 5.3, 38.46], [-6.37, 1.02, 38.46], [-6.38, 3.88, 36.33], [-4.88, 5.3, 36.37], [-4.88, 5.3, 34.22], [-6.38, 3.88, 34.24], [-6.35, 3.86, 31.99], [-4.85, 5.32, 32.11], [-3.38, 3.88, 49.0], [-1.89, 5.3, 49.01], [-1.89, 5.3, 46.9], [-3.38, 3.88, 46.88], [-0.39, 1.02, 44.79], [-1.89, 5.3, 44.77], [-1.89, 5.3, 42.68], [-0.39, 3.88, 42.68], [-3.38, 3.88, 40.57], [-1.89, 5.3, 40.57], [-1.89, 5.3, 38.46], [-3.38, 1.02, 38.46], [-3.39, 3.88, 36.34], [-1.89, 5.3, 36.38], [-1.89, 5.3, 34.26], [-3.39, 3.88, 34.27], [-3.36, 3.87, 32.09], [-1.89, 5.32, 32.19], [-0.4, 3.88, 49.0], [-10.85, 5.3, 49.01], [-10.86, 5.3, 46.9], [-0.4, 3.88, 46.88], [-9.36, 1.02, 44.79], [-10.85, 5.3, 44.77], [-10.85, 5.3, 42.68], [-9.36, 3.88, 42.68], [-0.39, 3.88, 40.57], [-10.85, 5.3, 40.57], [-10.85, 5.3, 38.46], [-0.39, 1.02, 38.46], [-0.39, 3.88, 36.34], [-10.85, 5.3, 36.37], [-10.85, 5.3, 34.23], [-0.39, 3.88, 34.28], [-0.41, 3.87, 32.12], [-10.89, 5.32, 32.14], [-9.36, 1.02, 49.0], [-7.87, 2.45, 49.01], [-7.87, 2.45, 46.9], [-9.36, 1.02, 46.88], [-6.37, 3.88, 44.79], [-7.87, 2.45, 44.77], [-7.86, 2.45, 42.68], [-6.37, 1.02, 42.68], [-9.36, 1.02, 40.57], [-7.86, 2.45, 40.57], [-7.86, 2.45, 38.46], [-9.36, 3.88, 38.46], [-9.35, 1.02, 36.33], [-7.86, 2.45, 36.36], [-7.87, 2.46, 34.2], [-9.35, 1.02, 34.25], [-9.38, 1.03, 32.14], [-7.87, 2.44, 32.11], [-6.37, 1.02, 49.0], [-4.88, 2.45, 49.01], [-4.88, 2.45, 46.9], [-6.37, 1.02, 46.88], [-3.38, 3.88, 44.79], [-4.88, 2.45, 44.77], [-4.88, 2.45, 42.68], [-3.38, 1.02, 42.68], [-6.37, 1.02, 40.57], [-4.88, 2.45, 40.57], [-4.88, 2.45, 38.46], [-6.37, 3.88, 38.46], [-6.38, 1.02, 36.33], [-4.88, 2.45, 36.37], [-4.88, 2.46, 34.22], [-6.38, 1.02, 34.24], [-6.36, 1.03, 32.13], [-4.85, 2.44, 32.15], [-3.38, 1.02, 49.0], [-1.89, 2.45, 49.01], [-1.89, 2.45, 46.9], [-3.38, 1.02, 46.88], [-0.39, 3.88, 44.79], [-1.89, 2.45, 44.77], [-1.89, 2.45, 42.68], [-0.39, 1.02, 42.68], [-3.38, 1.02, 40.57], [-1.89, 2.45, 40.57], [-1.89, 2.45, 38.46], [-3.38, 3.88, 38.46], [-3.39, 1.02, 36.34], [-1.89, 2.45, 36.38], [-1.89, 2.45, 34.26], [-3.39, 1.02, 34.29], [-3.37, 1.03, 32.19], [-1.89, 2.43, 32.21], [-0.4, 1.02, 49.0], [-10.85, 2.45, 49.01], [-10.86, 2.45, 46.9], [-0.4, 1.02, 46.88], [-9.36, 3.88, 44.79], [-10.85, 2.45, 44.77], [-10.85, 2.45, 42.68], [-9.36, 1.02, 42.68], [-0.39, 1.02, 40.57], [-10.85, 2.45, 40.57], [-10.85, 2.45, 38.46], [-0.39, 3.88, 38.46], [-0.39, 1.02, 36.34], [-10.85, 2.45, 36.37], [-10.85, 2.46, 34.23], [-0.39, 1.02, 34.29], [-0.41, 1.03, 32.2], [-10.88, 2.44, 32.17]], "relaxed_positions_A": [[-5.98, 2.5, 7.68], [-7.97, 1.45, 6.99], [-7.97, 0.02, 9.13], [-5.98, 4.18, 9.3], [-5.97, 2.84, 11.27], [-7.97, 1.52, 11.21], [-7.97, 0.0, 13.23], [-5.98, 4.16, 13.23], [-5.98, 2.85, 15.22], [-7.97, 1.55, 15.22], [-7.97, 0.0, 17.22], [-5.98, 4.16, 17.22], [-5.98, 2.85, 19.21], [-7.97, 1.55, 19.21], [-7.97, 0.0, 21.2], [-5.98, 4.16, 21.2], [-5.98, 2.85, 23.19], [-7.97, 1.55, 23.19], [-7.97, 5.72, 25.22], [-5.98, 4.16, 25.16], [-6.03, 2.86, 27.15], [-7.96, 1.5, 27.29], [-7.95, 5.5, 29.22], [-5.98, 3.98, 29.18], [-2.0, 2.5, 7.68], [-3.99, 1.45, 6.99], [-3.98, 0.02, 9.13], [-1.99, 4.18, 9.3], [-1.99, 2.84, 11.27], [-3.98, 1.52, 11.21], [-3.98, 0.0, 13.23], [-1.99, 4.16, 13.23], [-1.99, 2.85, 15.22], [-3.98, 1.55, 15.22], [-3.98, 0.0, 17.22], [-1.99, 4.16, 17.22], [-1.99, 2.85, 19.21], [-3.98, 1.55, 19.21], [-3.98, 0.0, 21.2], [-1.99, 4.16, 21.2], [-1.99, 2.85, 23.19], [-3.98, 1.55, 23.19], [-3.98, 5.71, 25.19], [-1.99, 4.16, 25.17], [-1.99, 2.89, 27.18], [-4.0, 1.6, 27.19], [-4.02, 5.41, 28.8], [-1.99, 4.05, 29.24], [-9.97, 2.5, 7.68], [-0.0, 1.45, 6.99], [-11.95, 0.02, 9.13], [-9.96, 4.18, 9.3], [-9.96, 2.84, 11.27], [-11.95, 1.52, 11.21], [0.0, 0.0, 13.23], [-9.96, 4.16, 13.23], [-9.96, 2.85, 15.22], [0.0, 1.55, 15.22], [0.0, 0.0, 17.22], [-9.96, 4.16, 17.22], [-9.96, 2.85, 19.21], [0.0, 1.55, 19.21], [0.0, 0.0, 21.2], [-9.96, 4.16, 21.2], [-9.96, 2.85, 23.19], [0.0, 1.55, 23.19], [0.01, 0.01, 25.19], [-9.95, 4.16, 25.17], [-9.89, 2.87, 27.16], [-11.93, 1.6, 27.19], [-11.91, 5.41, 28.79], [-9.94, 3.99, 29.19], [-9.4, 4.24, 48.93], [-7.9, 5.67, 48.94], [-7.9, 5.67, 46.83], [-9.4, 4.24, 46.81], [-6.41, 1.38, 44.72], [-7.9, 5.67, 44.7], [-7.9, 5.67, 42.61], [-6.41, 4.24, 42.61], [-9.39, 4.24, 40.49], [-7.9, 5.67, 40.49], [-7.9, 5.67, 38.38], [-9.39, 1.38, 38.38], [-9.4, 4.24, 36.27], [-7.9, 5.67, 36.28], [-7.9, 5.66, 34.23], [-9.38, 4.26, 34.11], [-9.45, 4.2, 31.91], [-7.91, 5.74, 31.52], [-6.41, 4.24, 48.93], [-4.91, 5.67, 48.94], [-4.91, 5.67, 46.83], [-6.41, 4.24, 46.81], [-3.42, 1.38, 44.72], [-4.91, 5.67, 44.7], [-4.91, 5.67, 42.61], [-3.42, 4.24, 42.61], [-6.41, 4.24, 40.49], [-4.91, 5.67, 40.49], [-4.91, 5.67, 38.38], [-6.41, 1.38, 38.38], [-6.4, 4.24, 36.27], [-4.93, 5.67, 36.27], [-4.92, 5.66, 34.12], [-6.43, 4.26, 34.11], [-6.35, 4.2, 31.9], [-4.89, 5.68, 31.96], [-3.42, 4.24, 48.93], [-1.93, 5.67, 48.94], [-1.93, 5.67, 46.83], [-3.42, 4.24, 46.81], [-0.43, 1.38, 44.72], [-1.92, 5.67, 44.7], [-1.92, 5.67, 42.61], [-0.43, 4.24, 42.61], [-3.42, 4.24, 40.49], [-1.92, 5.67, 40.49], [-1.92, 5.67, 38.38], [-3.42, 1.38, 38.38], [-3.42, 4.24, 36.27], [-1.92, 5.66, 36.28], [-1.92, 5.66, 34.18], [-3.43, 4.24, 34.18], [-3.38, 4.21, 32.04], [-1.92, 5.67, 32.07], [-0.43, 4.24, 48.93], [-10.89, 5.67, 48.94], [-10.89, 5.67, 46.83], [-0.43, 4.24, 46.81], [-9.4, 1.38, 44.72], [-10.89, 5.67, 44.7], [-10.89, 5.67, 42.61], [-9.39, 4.24, 42.61], [-0.43, 4.24, 40.49], [-10.89, 5.67, 40.49], [-10.89, 5.67, 38.38], [-0.43, 1.38, 38.38], [-0.43, 4.24, 36.27], [-10.87, 5.67, 36.27], [-10.89, 5.66, 34.13], [-0.42, 4.24, 34.18], [-0.46, 4.22, 32.05], [-10.92, 5.68, 31.98], [-9.4, 1.38, 48.93], [-7.9, 2.81, 48.94], [-7.9, 2.81, 46.83], [-9.4, 1.38, 46.81], [-6.41, 4.24, 44.72], [-7.9, 2.81, 44.7], [-7.9, 2.81, 42.61], [-6.41, 1.38, 42.61], [-9.39, 1.38, 40.49], [-7.9, 2.81, 40.49], [-7.9, 2.81, 38.38], [-9.39, 4.24, 38.38], [-9.4, 1.39, 36.27], [-7.9, 2.81, 36.25], [-7.9, 2.83, 34.09], [-9.37, 1.36, 34.12], [-9.43, 1.42, 32.0], [-7.9, 2.83, 32.02], [-6.41, 1.38, 48.93], [-4.91, 2.81, 48.94], [-4.91, 2.81, 46.83], [-6.41, 1.38, 46.81], [-3.42, 4.24, 44.72], [-4.91, 2.81, 44.7], [-4.91, 2.81, 42.61], [-3.42, 1.38, 42.61], [-6.41, 1.38, 40.49], [-4.91, 2.81, 40.49], [-4.91, 2.81, 38.38], [-6.41, 4.24, 38.38], [-6.4, 1.39, 36.27], [-4.93, 2.81, 36.26], [-4.92, 2.82, 34.14], [-6.43, 1.36, 34.11], [-6.37, 1.42, 31.99], [-4.88, 2.8, 32.08], [-3.42, 1.38, 48.93], [-1.93, 2.81, 48.94], [-1.93, 2.81, 46.83], [-3.42, 1.38, 46.81], [-0.43, 4.24, 44.72], [-1.92, 2.81, 44.7], [-1.92, 2.81, 42.61], [-0.43, 1.38, 42.61], [-3.42, 1.38, 40.49], [-1.92, 2.81, 40.49], [-1.92, 2.81, 38.38], [-3.42, 4.24, 38.38], [-3.42, 1.38, 36.27], [-1.92, 2.81, 36.28], [-1.92, 2.81, 34.19], [-3.43, 1.37, 34.19], [-3.39, 1.39, 32.11], [-1.92, 2.79, 32.14], [-0.43, 1.38, 48.93], [-10.89, 2.81, 48.94], [-10.89, 2.81, 46.83], [-0.43, 1.38, 46.81], [-9.4, 4.24, 44.72], [-10.89, 2.81, 44.7], [-10.89, 2.81, 42.61], [-9.39, 1.38, 42.61], [-0.43, 1.38, 40.49], [-10.89, 2.81, 40.49], [-10.89, 2.81, 38.38], [-0.43, 4.24, 38.38], [-0.43, 1.38, 36.27], [-10.88, 2.81, 36.27], [-10.89, 2.82, 34.15], [-0.42, 1.37, 34.2], [-0.45, 1.39, 32.12], [-10.93, 2.8, 32.09]], "largest_force_eV_per_A": 0.073}, "run_times": ["structure search with the learned potential PET-MAD and D3 (216 atoms): 269 s on 16 vCPUs (AMD EPYC).", "r²SCAN+rVV10 potentials and edges of a bulk crystal in our DFT code, 2 runs (2 to 4 atoms): 5 to 6 s each on 16 vCPUs (AMD EPYC, Intel Xeon).", "HSE06 band edges of a bulk crystal in our DFT code, 2 runs (2 to 4 atoms): 4 to 8 s each on 16 vCPUs (AMD EPYC).", "r²SCAN+rVV10 relaxation of a slab in our DFT code, 5 runs (72 to 216 atoms): 70 to 2,654 s each on 16 vCPUs (AMD EPYC, Intel Xeon).", "r²SCAN+rVV10 single point of a slab in our DFT code, 5 runs (72 to 216 atoms): 38 to 237 s each on 16 vCPUs (AMD EPYC)."]}